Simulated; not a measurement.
{"material": "P-43n Ag₃PO₄(100) on Fm-3m MgO(100)", "family": "junctions of semiconductors and insulators", "design": {"substrate": "MgO", "film": "Ag3PO4", "fit": 1}, "method": "One abrupt interface between two stoichiometric slabs in vacuum, at 0 K, with the film strained to the substrate. Indices are on the axes of each space group's standard setting. Each crystal was relaxed beforehand in r²SCAN+rVV10 in VASP. The learned potential PET-MAD ranked its faces and endings, and with D3 chose the arrangement, and but for magnetic metals and some other magnets set the film's thinning and inner displacements and each slab's far face, which DFT holds as they are. r²SCAN+rVV10 in our DFT code (PAW, 480 eV, dipole correction) relaxed up to 6 Å on each side of the interface, and the same atoms of each slab alone, for up to three pairs of endings. The values are those of the pair with the highest work of separation less the cost of its two cuts, which is the potential's less what the bare slabs gain in DFT. Band edges are those of the unstrained bulk crystals in HSE06, plus any spin–orbit shift from r²SCAN in VASP, lined up by the atoms' potentials in each slab's middle, and followed to the interface along any field there.", "check_against_measurements": {"summary": "The valence offsets were compared with published measurements on 103 pairs, whatever face was measured, and the conduction offsets on 40, many of them derived from measured gaps. They were 0.91 and 0.93 eV off (root mean square). Half of the valence offsets were within 0.38 eV, but 19 missed by over 1 eV, and the worst by 3.9 eV. Sorted afterwards, those with a face that is said to be made neutral by a partly filled plane, or with a warning of a field, did no better than predicting no change, and those with a gap of over 6 eV were about 1.2 eV off. The work and the dipole are unchecked. About a fifth of the library was added after this comparison: most of its magnets, ordered alloys and semimetals, every crystal of over 24 atoms, and those with Pr, Nd or a noble gas.", "properties": {"valence offset": {"bar": "missed, with a mean error in a change of 0.92 eV, against a bar of 0.35 and 1.76 for predicting no change", "least_change_taken_as_resolved": "0.95 eV"}, "conduction offset": {"bar": "missed, with a mean error in a change of 0.70 eV, against a bar of 0.35 and 1.42 for predicting no change", "least_change_taken_as_resolved": "0.95 eV"}}}, "known_limit": "Our DFT code often warns that a k-mesh, which is shifted off Γ, lacks the crystal's symmetry. For 107 bulk crystals with that warning, the HSE06 gaps were within 0.1 eV of VASP's. Its effect on the slabs is untested.", "warnings": ["Nothing tests how far the two crystals would react in time, or whether this interface could be grown. Other faces, endings or oxygen contents can give very different values."], "caution": "Some of these results are doubtful; see the notes after them.", "substrate": {"formula": "MgO", "space_group": "Fm-3m", "lattice_lengths_A": [4.185, 4.185, 4.185], "face": "(100)", "cells_in_the_ending": 1, "outer_planes_before_relaxing": "MgO, MgO at 2.1 Å", "on_the_relaxed_bare_face": "each element's outermost atom lies at a depth of 0.0 Å for O and 0.0 Å for Mg", "hse06_gap_eV": 6.69, "r2scan_rvv10_gap_without_spin_orbit_coupling_eV": 5.78, "spin_orbit_coupling_included": false, "bare_ionisation_energy_eV": 6.3, "bare_electron_affinity_eV": -0.39}, "film": {"formula": "Ag3PO4", "space_group": "P-43n", "lattice_lengths_A": [5.982, 5.982, 5.982], "face": "(100)", "cells_in_the_ending": 2, "outer_planes_before_relaxing": "Ag, O₄ at 0.6 Å, Ag₄P₂ at 1.5 Å, O₄ at 2.4 Å", "on_the_relaxed_bare_face": "each element's outermost atom lies at a depth of 0.0 Å for Ag, 0.1 Å for O and 1.0 Å for P", "note": "The lattice lengths are the unstrained crystal's, and the bare levels the strained film's.", "hse06_gap_eV": 1.77, "r2scan_rvv10_gap_without_spin_orbit_coupling_eV": 0.56, "spin_orbit_coupling_included": true, "bare_ionisation_energy_eV": 6.71, "bare_electron_affinity_eV": 4.94}, "fit": "2 cells of Ag₃PO₄(100) on 8 of MgO(100), with [011] along [001], in 70.0 Å² and 272 atoms; the film is strained by −1.1% and −1.1% in the plane and +1.7% along its normal", "values": {"valence_offset_eV": 0.26, "conduction_offset_eV": -4.66, "work_of_separation_J_per_m2": 0.92, "shortest_distance_across_A": 2.09, "interface_dipole_eV": 0.68, "alignment": "straddling (type I), with the lower conduction edge in Ag₃PO₄ and the higher valence edge in Ag₃PO₄"}, "standard_errors": {}, "definitions": {"valence_offset_eV": "The film's valence edge less the substrate's.", "conduction_offset_eV": "The film's conduction edge less the substrate's.", "work_of_separation_J_per_m2": "The energy to part the interface into two relaxed slabs, with the film still strained.", "shortest_distance_across_A": "The shortest distance between an atom of the substrate and one of the film.", "interface_dipole_eV": "How far joining raises the film's levels against the substrate's, from where a common vacuum level puts them."}, "search": ["the learned potential PET-MAD, with D3's dispersion, relaxed 32 placings, and has a work of separation of 1.17 J/m² for this one", "MgO ends, before relaxing and in one cell of its face, in MgO, MgO at 2.1 Å", "Ag₃PO₄(100) is made neutral by a partly filled outer plane, and ends, before relaxing and in 2 cells of its face, in Ag, O₄ at 0.6 Å, Ag₄P₂ at 1.5 Å, O₄ at 2.4 Å"], "other_endings": [], "bonding": "shortest distance across 2.09 Å (O–Mg, the film's atom first); contacts within 1.17 times their covalent radii and 0.7 Å of both atoms' shortest: O–Mg 7.1 per nm² at 2.09–2.27 Å, Ag–O 4.3 per nm² at 2.27–2.33 Å, Ag–Mg 2.9 per nm² at 2.79–3.18 Å", "structure": {"cell_A": [[5.918, 5.918, 0.0], [-5.918, 5.918, 0.0], [0.0, 0.0, 56.0]], "symbols": "Mg O Mg O Mg O Mg O Mg O Mg O Mg O Mg O Mg O Mg O Mg O Mg O Mg O Mg O Mg O Mg O Mg O Mg O Mg O Mg O Mg O Mg O Mg O Mg O Mg O Mg O Mg O Mg O Mg O Mg O Mg O Mg O Mg O Mg O Mg O Mg O Mg O Mg O Mg O Mg O Mg O Mg O Mg O Mg O Mg O Mg O Mg O Mg O Mg O Mg O Mg O Mg O Mg O Mg O Mg O Mg O Mg O Mg O Mg O Mg O Mg O Mg O Mg O Mg O Mg O Mg O Mg O Mg O Mg O Mg O Mg O Mg O Ag O O O O Ag Ag P Ag Ag P O O O O Ag Ag O O O O Ag Ag P Ag Ag P O O O O Ag Ag O O O O Ag Ag P Ag Ag P O O O O Ag Ag O O O O Ag Ag P Ag Ag P O O O O Ag Ag O O O O Ag Ag P Ag Ag P O O O O Ag Ag O O O O Ag Ag P Ag Ag P O O O O Ag Ag O O O O Ag Ag P Ag Ag P O O O O Ag Ag O O O O Ag Ag P Ag Ag P O O O O Ag", "substrate_atoms": 144, "positions_from_the_learned_potential_A": [[2.96, 8.88, 7.06], [-1.48, 4.44, 7.04], [-1.48, 4.44, 9.14], [2.96, 8.88, 9.16], [-0.0, 5.92, 11.24], [-1.48, 4.44, 11.26], [-1.48, 4.44, 13.34], [-2.96, 5.92, 13.34], [-2.96, 2.96, 15.43], [-1.48, 4.44, 15.43], [-1.48, 4.44, 17.52], [-0.0, 2.96, 17.52], [-2.95, 2.96, 19.63], [-1.48, 4.44, 19.58], [-1.47, 4.44, 21.72], [-2.93, 2.98, 21.68], [2.96, 8.83, 23.73], [-1.46, 4.46, 23.98], [-2.96, 5.92, 7.06], [-1.48, 7.4, 7.04], [-1.48, 7.4, 9.14], [-2.96, 5.92, 9.16], [-0.0, 8.88, 11.24], [-1.48, 7.4, 11.26], [-1.48, 7.4, 13.34], [2.96, 2.96, 13.34], [-2.96, 5.92, 15.43], [-1.48, 7.4, 15.43], [-1.48, 7.4, 17.52], [-0.0, 5.92, 17.52], [-2.96, 5.91, 19.64], [-1.48, 7.4, 19.59], [-1.48, 7.4, 21.73], [-2.95, 5.9, 21.7], [-2.98, 6.01, 23.92], [-1.48, 7.39, 23.77], [5.92, 5.92, 7.06], [1.48, 1.48, 7.04], [1.48, 1.48, 9.14], [5.92, 5.92, 9.16], [2.96, 2.96, 11.24], [1.48, 1.48, 11.26], [1.48, 1.48, 13.34], [0.0, 2.96, 13.34], [0.0, 0.0, 15.43], [1.48, 1.48, 15.43], [1.48, 1.48, 17.52], [-2.96, 5.92, 17.52], [-0.01, 11.83, 19.64], [-4.44, 7.39, 19.6], [1.46, 1.47, 21.71], [-0.02, 11.81, 21.72], [0.0, 0.01, 23.93], [1.48, 1.48, 23.66], [-0.0, 2.96, 7.06], [1.48, 4.44, 7.04], [1.48, 4.44, 9.14], [-0.0, 2.96, 9.16], [2.96, 5.92, 11.24], [1.48, 4.44, 11.26], [1.48, 4.44, 13.34], [0.0, 5.92, 13.34], [-0.0, 2.96, 15.43], [1.48, 4.44, 15.43], [1.48, 4.44, 17.52], [2.96, 2.96, 17.52], [-0.0, 2.96, 19.64], [1.48, 4.44, 19.59], [1.48, 4.43, 21.73], [-0.02, 2.97, 21.69], [0.09, 2.93, 23.98], [1.48, 4.45, 23.77], [-0.0, 5.92, 7.06], [1.48, 7.4, 7.04], [1.48, 7.4, 9.14], [-0.0, 5.92, 9.16], [2.96, 8.88, 11.24], [1.48, 7.4, 11.26], [1.48, 7.4, 13.34], [0.0, 8.88, 13.34], [-0.0, 5.92, 15.43], [1.48, 7.4, 15.43], [1.48, 7.4, 17.52], [2.96, 5.92, 17.52], [-0.0, 5.91, 19.62], [1.48, 7.4, 19.59], [1.48, 7.4, 21.67], [-0.02, 5.9, 21.67], [0.04, 5.95, 23.74], [1.48, 7.41, 23.61], [-0.0, 8.88, 7.06], [1.48, 10.36, 7.04], [1.48, 10.36, 9.14], [-0.0, 8.88, 9.16], [-2.96, 5.92, 11.24], [1.48, 10.36, 11.26], [-4.44, 4.44, 13.34], [-5.92, 5.92, 13.34], [-0.0, 8.88, 15.43], [-4.44, 4.44, 15.43], [-4.44, 4.44, 17.52], [-2.96, 2.96, 17.52], [-0.01, 8.89, 19.64], [-4.44, 4.44, 19.6], [1.47, 10.36, 21.76], [-0.01, 8.9, 21.69], [0.03, 8.78, 23.97], [-4.4, 4.41, 23.85], [2.96, 2.96, 7.06], [4.44, 4.44, 7.04], [4.44, 4.44, 9.14], [2.96, 2.96, 9.16], [5.92, 5.92, 11.24], [4.44, 4.44, 11.26], [4.44, 4.44, 13.34], [2.96, 5.92, 13.34], [2.96, 2.96, 15.43], [4.44, 4.44, 15.43], [4.44, 4.44, 17.52], [-0.0, 8.88, 17.52], [-2.95, 8.88, 19.63], [-1.48, 10.36, 19.59], [-1.48, 10.36, 21.76], [-2.94, 8.89, 21.69], [2.93, 2.94, 23.78], [-1.5, 10.33, 23.99], [2.96, 5.92, 7.06], [4.44, 7.4, 7.04], [4.44, 7.4, 9.14], [2.96, 5.92, 9.16], [-0.0, 2.96, 11.24], [4.44, 7.4, 11.26], [-1.48, 1.48, 13.34], [2.96, 8.88, 13.34], [2.96, 5.92, 15.43], [-1.48, 1.48, 15.43], [4.44, 7.4, 17.52], [5.92, 5.92, 17.52], [2.97, 5.91, 19.64], [-1.48, 1.48, 19.6], [-1.46, 1.47, 21.76], [2.98, 5.91, 21.69], [2.87, 5.97, 23.94], [-1.48, 1.5, 23.85], [1.03, 3.88, 48.96], [-0.93, 4.66, 48.89], [-2.82, 2.87, 48.81], [4.88, 4.89, 48.8], [2.99, 3.1, 48.89], [-0.54, 0.94, 47.89], [2.57, 6.83, 47.9], [-1.94, 3.82, 48.01], [-0.54, 6.73, 47.93], [-3.35, 6.96, 47.94], [-1.93, 9.86, 48.01], [-1.06, 2.98, 47.0], [-2.78, 4.87, 47.22], [-1.08, 8.81, 47.21], [3.11, 4.78, 47.0], [1.03, 3.87, 46.1], [1.03, 9.8, 46.56], [0.15, 5.95, 45.75], [1.9, 7.78, 45.72], [-5.76, 5.88, 45.72], [-4.01, 7.71, 45.75], [-1.91, 2.48, 44.85], [-1.94, 5.37, 44.94], [-4.87, 6.79, 44.84], [-1.92, 8.41, 44.94], [3.97, 5.39, 44.84], [1.01, 6.88, 44.84], [0.15, 1.75, 43.93], [-3.93, 5.94, 43.96], [0.07, 7.73, 43.96], [1.91, 6.0, 43.94], [1.05, 3.86, 43.31], [1.05, 9.78, 43.31], [-1.01, 4.75, 42.68], [-2.8, 2.98, 42.69], [-1.01, 10.67, 42.68], [-2.8, 8.9, 42.69], [-0.41, 0.91, 41.8], [2.53, 6.82, 41.81], [-1.91, 3.87, 41.79], [-0.41, 6.83, 41.8], [-3.39, 6.82, 41.81], [-1.91, 9.78, 41.79], [-1.03, 2.96, 40.89], [-2.79, 4.77, 40.9], [-1.03, 8.88, 40.89], [3.13, 4.77, 40.9], [1.05, 3.87, 40.27], [1.05, 9.78, 40.27], [0.14, 5.95, 39.66], [1.95, 7.7, 39.66], [-5.78, 5.95, 39.66], [-3.97, 7.7, 39.66], [-1.91, 2.4, 38.75], [-1.91, 5.34, 38.75], [-4.87, 6.82, 38.76], [-1.91, 8.32, 38.75], [4.01, 5.34, 38.75], [1.05, 6.82, 38.76], [0.16, 1.8, 37.86], [-3.98, 5.93, 37.86], [0.16, 7.72, 37.86], [1.93, 5.93, 37.86], [1.05, 3.86, 37.23], [1.05, 9.78, 37.23], [-1.01, 4.75, 36.6], [-2.8, 2.98, 36.6], [-1.01, 10.67, 36.6], [-2.8, 8.9, 36.6], [-0.41, 0.91, 35.72], [2.53, 6.82, 35.73], [-1.91, 3.87, 35.71], [-0.41, 6.83, 35.72], [-3.39, 6.82, 35.73], [-1.91, 9.78, 35.71], [-1.03, 2.96, 34.81], [-2.79, 4.77, 34.81], [-1.03, 8.88, 34.81], [3.13, 4.77, 34.81], [1.05, 3.87, 34.19], [1.05, 9.78, 34.19], [0.14, 5.95, 33.57], [1.95, 7.7, 33.58], [-5.78, 5.95, 33.57], [-3.97, 7.7, 33.58], [-1.91, 2.4, 32.66], [-1.91, 5.34, 32.66], [-4.87, 6.82, 32.68], [-1.91, 8.32, 32.66], [4.01, 5.34, 32.66], [1.05, 6.82, 32.68], [0.16, 1.8, 31.78], [-3.98, 5.93, 31.78], [0.16, 7.72, 31.78], [1.93, 5.93, 31.78], [1.05, 3.86, 31.14], [1.05, 9.78, 31.14], [-0.97, 4.86, 30.37], [-2.75, 3.11, 30.41], [4.82, 4.92, 30.44], [-2.74, 8.96, 30.38], [-0.54, 1.03, 29.61], [2.58, 6.78, 29.76], [-1.86, 3.95, 29.48], [-0.21, 6.86, 29.56], [-3.03, 6.81, 29.74], [-1.85, 9.86, 29.51], [-0.96, 3.04, 28.59], [-2.68, 4.85, 28.5], [-0.79, 9.02, 28.73], [3.24, 4.72, 28.46], [1.16, 3.85, 28.2], [0.93, 10.52, 28.52], [0.3, 6.06, 27.3], [1.95, 7.94, 27.9], [-5.75, 5.99, 26.01], [-4.7, 7.04, 28.05], [-1.74, 1.97, 26.52], [-1.25, 4.73, 26.28], [-4.75, 7.07, 26.52], [-1.75, 7.72, 27.07], [4.05, 4.53, 26.29], [1.28, 7.14, 26.75], [0.7, 2.55, 26.05], [-3.34, 6.66, 25.99], [0.43, 8.17, 25.95], [2.4, 6.44, 25.94], [-3.92, 4.07, 26.14]], "relaxed_positions_A": [[2.96, 8.88, 7.06], [-1.48, 4.44, 7.04], [-1.48, 4.44, 9.14], [2.96, 8.88, 9.16], [-0.0, 5.92, 11.24], [-1.48, 4.44, 11.26], [-1.48, 4.44, 13.34], [-2.96, 5.92, 13.34], [-2.96, 2.96, 15.43], [-1.48, 4.44, 15.43], [-1.48, 4.44, 17.52], [0.0, 2.96, 17.52], [-2.95, 2.96, 19.61], [-1.48, 4.44, 19.6], [-1.47, 4.44, 21.68], [-2.93, 2.98, 21.7], [2.96, 8.82, 23.71], [-1.47, 4.45, 24.07], [-2.96, 5.92, 7.06], [-1.48, 7.4, 7.04], [-1.48, 7.4, 9.14], [-2.96, 5.92, 9.16], [-0.0, 8.88, 11.24], [-1.48, 7.4, 11.26], [-1.48, 7.4, 13.34], [2.96, 2.96, 13.34], [-2.96, 5.92, 15.43], [-1.48, 7.4, 15.43], [-1.48, 7.4, 17.52], [0.0, 5.92, 17.52], [-2.96, 5.92, 19.63], [-1.48, 7.4, 19.62], [-1.48, 7.41, 21.73], [-2.95, 5.89, 21.74], [-2.98, 6.01, 23.9], [-1.48, 7.39, 23.81], [5.92, 5.92, 7.06], [1.48, 1.48, 7.04], [1.48, 1.48, 9.14], [5.92, 5.92, 9.16], [2.96, 2.96, 11.24], [1.48, 1.48, 11.26], [1.48, 1.48, 13.34], [0.0, 2.96, 13.34], [0.0, 0.0, 15.43], [1.48, 1.48, 15.43], [1.48, 1.48, 17.52], [-2.96, 5.92, 17.52], [-0.01, 11.83, 19.63], [-4.44, 7.39, 19.63], [1.46, 1.47, 21.72], [-0.02, 11.81, 21.77], [-0.01, 0.0, 23.93], [1.47, 1.47, 23.7], [-0.0, 2.96, 7.06], [1.48, 4.44, 7.04], [1.48, 4.44, 9.14], [-0.0, 2.96, 9.16], [2.96, 5.92, 11.24], [1.48, 4.44, 11.26], [1.48, 4.44, 13.34], [0.0, 5.92, 13.34], [0.0, 2.96, 15.43], [1.48, 4.44, 15.43], [1.48, 4.44, 17.52], [2.96, 2.96, 17.52], [-0.0, 2.96, 19.63], [1.48, 4.44, 19.62], [1.48, 4.43, 21.73], [-0.03, 2.97, 21.73], [0.08, 2.93, 23.95], [1.46, 4.44, 23.81], [-0.0, 5.92, 7.06], [1.48, 7.4, 7.04], [1.48, 7.4, 9.14], [-0.0, 5.92, 9.16], [2.96, 8.88, 11.24], [1.48, 7.4, 11.26], [1.48, 7.4, 13.34], [0.0, 8.88, 13.34], [0.0, 5.92, 15.43], [1.48, 7.4, 15.43], [1.48, 7.4, 17.52], [2.96, 5.92, 17.52], [-0.0, 5.92, 19.61], [1.48, 7.4, 19.62], [1.48, 7.4, 21.68], [-0.02, 5.9, 21.7], [0.04, 5.95, 23.74], [1.48, 7.41, 23.65], [-0.0, 8.88, 7.06], [1.48, 10.36, 7.04], [1.48, 10.36, 9.14], [-0.0, 8.88, 9.16], [-2.96, 5.92, 11.24], [1.48, 10.36, 11.26], [-4.44, 4.44, 13.34], [-5.92, 5.92, 13.34], [0.0, 8.88, 15.43], [-4.44, 4.44, 15.43], [-4.44, 4.44, 17.52], [-2.96, 2.96, 17.52], [-0.01, 8.89, 19.63], [-4.44, 4.44, 19.63], [1.47, 10.36, 21.74], [-0.01, 8.9, 21.73], [0.02, 8.79, 23.96], [-4.39, 4.4, 23.89], [2.96, 2.96, 7.06], [4.44, 4.44, 7.04], [4.44, 4.44, 9.14], [2.96, 2.96, 9.16], [5.92, 5.92, 11.24], [4.44, 4.44, 11.26], [4.44, 4.44, 13.34], [2.96, 5.92, 13.34], [2.96, 2.96, 15.43], [4.44, 4.44, 15.43], [4.44, 4.44, 17.52], [0.0, 8.88, 17.52], [-2.96, 8.88, 19.63], [-1.48, 10.36, 19.62], [-1.48, 10.36, 21.73], [-2.95, 8.89, 21.72], [2.92, 2.94, 23.79], [-1.51, 10.33, 24.05], [2.96, 5.92, 7.06], [4.44, 7.4, 7.04], [4.44, 7.4, 9.14], [2.96, 5.92, 9.16], [-0.0, 2.96, 11.24], [4.44, 7.4, 11.26], [-1.48, 1.48, 13.34], [2.96, 8.88, 13.34], [2.96, 5.92, 15.43], [-1.48, 1.48, 15.43], [4.44, 7.4, 17.52], [5.92, 5.92, 17.52], [2.97, 5.91, 19.63], [-1.48, 1.48, 19.63], [-1.47, 1.46, 21.75], [2.98, 5.91, 21.73], [2.86, 5.96, 23.94], [-1.5, 1.51, 23.9], [1.09, 3.96, 48.97], [-0.87, 4.74, 48.9], [-2.75, 2.95, 48.82], [4.94, 4.97, 48.8], [3.05, 3.18, 48.9], [-0.48, 1.02, 47.9], [2.64, 6.91, 47.9], [-1.87, 3.9, 48.02], [-0.48, 6.81, 47.94], [-3.29, 7.04, 47.94], [-1.87, 9.94, 48.01], [-1.0, 3.06, 47.01], [-2.72, 4.95, 47.22], [-1.02, 8.89, 47.22], [3.18, 4.86, 47.0], [1.09, 3.95, 46.11], [1.09, 9.88, 46.56], [0.22, 6.03, 45.76], [1.96, 7.86, 45.73], [-5.7, 5.96, 45.72], [-3.95, 7.79, 45.76], [-1.85, 2.56, 44.86], [-1.87, 5.45, 44.94], [-4.81, 6.87, 44.85], [-1.86, 8.49, 44.95], [4.04, 5.47, 44.85], [1.08, 6.96, 44.85], [0.21, 1.83, 43.94], [-3.86, 6.02, 43.97], [0.13, 7.81, 43.96], [1.98, 6.08, 43.94], [1.11, 3.94, 43.31], [1.11, 9.86, 43.31], [-0.95, 4.83, 42.69], [-2.74, 3.06, 42.69], [-0.95, 10.75, 42.69], [-2.74, 8.97, 42.69], [-0.35, 0.99, 41.81], [2.59, 6.9, 41.82], [-1.85, 3.95, 41.79], [-0.35, 6.91, 41.81], [-3.33, 6.9, 41.82], [-1.85, 9.86, 41.79], [-0.97, 3.04, 40.9], [-2.73, 4.85, 40.9], [-0.97, 8.96, 40.9], [3.19, 4.85, 40.9], [1.11, 3.95, 40.27], [1.11, 9.86, 40.27], [0.2, 6.03, 39.66], [2.01, 7.78, 39.66], [-5.72, 6.03, 39.66], [-3.9, 7.78, 39.66], [-1.85, 2.48, 38.75], [-1.85, 5.42, 38.75], [-4.81, 6.9, 38.77], [-1.85, 8.4, 38.75], [4.07, 5.42, 38.75], [1.11, 6.9, 38.77], [0.22, 1.88, 37.87], [-3.92, 6.01, 37.87], [0.22, 7.8, 37.87], [2.0, 6.01, 37.87], [1.11, 3.94, 37.23], [1.11, 9.86, 37.23], [-0.95, 4.83, 36.61], [-2.74, 3.06, 36.61], [-0.95, 10.75, 36.61], [-2.74, 8.97, 36.61], [-0.35, 0.99, 35.73], [2.59, 6.9, 35.73], [-1.85, 3.95, 35.71], [-0.35, 6.91, 35.73], [-3.33, 6.9, 35.73], [-1.85, 9.86, 35.71], [-0.97, 3.04, 34.81], [-2.73, 4.85, 34.82], [-0.97, 8.96, 34.81], [3.19, 4.85, 34.82], [1.11, 3.95, 34.19], [1.11, 9.86, 34.19], [0.2, 6.03, 33.58], [2.01, 7.78, 33.58], [-5.72, 6.03, 33.58], [-3.9, 7.78, 33.58], [-1.85, 2.48, 32.67], [-1.85, 5.42, 32.67], [-4.81, 6.9, 32.69], [-1.85, 8.4, 32.67], [4.07, 5.42, 32.67], [1.11, 6.9, 32.69], [0.22, 1.88, 31.79], [-3.92, 6.01, 31.79], [0.22, 7.8, 31.79], [2.0, 6.01, 31.79], [1.11, 3.94, 31.15], [1.11, 9.86, 31.15], [-0.94, 4.86, 30.5], [-2.71, 3.11, 30.5], [4.87, 4.94, 30.51], [-2.71, 8.98, 30.48], [-0.58, 1.05, 29.63], [2.54, 6.83, 29.72], [-1.83, 3.98, 29.57], [-0.27, 6.88, 29.63], [-3.07, 6.92, 29.65], [-1.83, 9.88, 29.58], [-0.93, 3.09, 28.67], [-2.67, 4.89, 28.64], [-0.8, 9.02, 28.79], [3.24, 4.76, 28.56], [1.23, 3.83, 28.05], [0.95, 10.44, 28.46], [0.35, 6.11, 27.48], [2.03, 8.02, 27.87], [-5.76, 5.94, 26.01], [-4.78, 6.94, 28.09], [-1.72, 2.0, 26.49], [-1.11, 4.81, 26.29], [-4.78, 7.01, 26.54], [-1.73, 7.76, 26.97], [4.04, 4.59, 26.34], [1.3, 7.16, 26.8], [0.67, 2.51, 26.11], [-3.35, 6.63, 26.05], [0.41, 8.15, 26.0], [2.37, 6.42, 25.99], [-3.8, 4.06, 26.1]], "largest_force_eV_per_A": 0.049}, "notes_on_the_results": {"warnings": ["Ag₃PO₄'s bare levels, and so the dipole, are those of its partly filled plane, and may be far from a real surface's. So may the line-up, where the crystals hardly bond.", "The joined cell has rearranged, moving an atom of O in Ag₃PO₄ by 1.5 Å, and another search could end elsewhere."]}, "run_times": ["structure search with the learned potential PET-MAD and D3 (272 atoms): 1,096 s on 16 vCPUs (AMD EPYC).", "r²SCAN+rVV10 potentials and edges of a bulk crystal in our DFT code, 2 runs (2 to 16 atoms): 6 to 12 s each on 16 vCPUs (Intel Xeon).", "HSE06 band edges of a bulk crystal in our DFT code, 2 runs (2 to 16 atoms): 4 to 15 s each on 16 vCPUs (AMD EPYC).", "r²SCAN+rVV10 relaxation of a slab in our DFT code, 3 runs (128 to 272 atoms): 54 to 1,205 s each on 16 vCPUs (AMD EPYC, Intel Xeon).", "r²SCAN+rVV10 single point of a slab in our DFT code (272 atoms): 360 s on 60 vCPUs (AMD EPYC).", "r²SCAN+rVV10 single point of a slab in our DFT code, 2 runs (128 to 144 atoms): 48 to 182 s each on 16 vCPUs (AMD EPYC)."]}